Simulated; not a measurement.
{"material": "C2/c LuNbO₄(010) on Fm-3m Rb₂SnCl₆(100)", "family": "junctions of semiconductors and insulators", "design": {"substrate": "Rb2SnCl6", "film": "LuNbO4", "fit": 1}, "method": "One abrupt interface between two stoichiometric slabs in vacuum, at 0 K, with the film strained to the substrate. Indices are on the axes of each space group's standard setting. Each crystal was relaxed beforehand in r²SCAN+rVV10 in VASP. The learned potential PET-MAD ranked its faces and endings, and with D3 chose the arrangement, and but for magnetic metals and some other magnets set the film's thinning and inner displacements and each slab's far face, which DFT holds as they are. r²SCAN+rVV10 in our DFT code (PAW, 480 eV, dipole correction) relaxed up to 6 Å on each side of the interface, and the same atoms of each slab alone, for up to three pairs of endings. The values are those of the pair with the highest work of separation less the cost of its two cuts, which is the potential's less what the bare slabs gain in DFT. Band edges are those of the unstrained bulk crystals in HSE06, plus any spin–orbit shift from r²SCAN in VASP, lined up by the atoms' potentials in each slab's middle, and followed to the interface along any field there.", "check_against_measurements": {"summary": "The valence offsets were compared with published measurements on 103 pairs, whatever face was measured, and the conduction offsets on 40, many of them derived from measured gaps. They were 0.91 and 0.93 eV off (root mean square). Half of the valence offsets were within 0.38 eV, but 19 missed by over 1 eV, and the worst by 3.9 eV. Sorted afterwards, those with a face that is said to be made neutral by a partly filled plane, or with a warning of a field, did no better than predicting no change, and those with a gap of over 6 eV were about 1.2 eV off. The work and the dipole are unchecked. About a fifth of the library was added after this comparison: most of its magnets, ordered alloys and semimetals, every crystal of over 24 atoms, and those with Pr, Nd or a noble gas.", "properties": {"valence offset": {"bar": "missed, with a mean error in a change of 0.92 eV, against a bar of 0.35 and 1.76 for predicting no change", "least_change_taken_as_resolved": "0.95 eV"}, "conduction offset": {"bar": "missed, with a mean error in a change of 0.70 eV, against a bar of 0.35 and 1.42 for predicting no change", "least_change_taken_as_resolved": "0.95 eV"}}}, "known_limit": "Where our DFT code holds a lanthanide's 4f shell in the core, it uses pslibrary's PAW files with an added f projector. That projector was set by agreement with VASP, so a repeat in VASP isn't wholly independent. Our DFT code often warns that a k-mesh, which is shifted off Γ, lacks the crystal's symmetry. For 107 bulk crystals with that warning, the HSE06 gaps were within 0.1 eV of VASP's. Its effect on the slabs is untested.", "warnings": ["The 4f electrons of Lu are held in the core, as for a trivalent atom, by pslibrary's PAW files with an added f projector that was set by agreement with VASP.", "Nothing tests how far the two crystals would react in time, or whether this interface could be grown. Other faces, endings or oxygen contents can give very different values."], "caution": "Some of these results are doubtful; see the notes after them.", "substrate": {"formula": "Rb2SnCl6", "space_group": "Fm-3m", "lattice_lengths_A": [10.023, 10.023, 10.023], "face": "(100)", "cells_in_the_ending": 1, "outer_planes_before_relaxing": "RbCl, SnCl₄ at 2.5 Å (the cut goes through a plane of Rb₂Cl₂, and leaves it partly filled, with RbCl)", "on_the_relaxed_bare_face": "each element's outermost atom lies at a depth of 0.0 Å for Cl, 0.4 Å for Rb and 2.5 Å for Sn", "hse06_gap_eV": 3.78, "r2scan_rvv10_gap_without_spin_orbit_coupling_eV": 2.93, "spin_orbit_coupling_included": true, "bare_ionisation_energy_eV": 6.73, "bare_electron_affinity_eV": 2.96}, "film": {"formula": "LuNbO4", "space_group": "C2/c", "lattice_lengths_A": [6.954, 10.71, 5.019], "face": "(010)", "cells_in_the_ending": 1, "outer_planes_before_relaxing": "O₂, LuNb at 1.0 Å, O₂ at 1.9 Å, O₂ at 2.6 Å", "on_the_relaxed_bare_face": "each element's outermost atom lies at a depth of 0.0 Å for O, 1.0 Å for Nb and 1.0 Å for Lu", "note": "The lattice lengths are the unstrained crystal's, and the bare levels the strained film's.", "hse06_gap_eV": 5.2, "r2scan_rvv10_gap_without_spin_orbit_coupling_eV": 4.1, "spin_orbit_coupling_included": true, "bare_ionisation_energy_eV": 8.65, "bare_electron_affinity_eV": 3.44}, "fit": "2 cells of LuNbO₄(010) on 1 of Rb₂SnCl₆(100), with [102] along [011], in 50.2 Å² and 132 atoms; the film is strained by +2.2% and −5.0% in the plane and +0.5% along its normal", "values": {"valence_offset_eV": -0.7, "conduction_offset_eV": 0.73, "work_of_separation_J_per_m2": 0.26, "shortest_distance_across_A": 2.9, "interface_dipole_eV": 1.22, "alignment": "straddling (type I), with the lower conduction edge in Rb₂SnCl₆ and the higher valence edge in Rb₂SnCl₆"}, "standard_errors": {}, "definitions": {"valence_offset_eV": "The film's valence edge less the substrate's.", "conduction_offset_eV": "The film's conduction edge less the substrate's.", "work_of_separation_J_per_m2": "The energy to part the interface into two relaxed slabs, with the film still strained.", "shortest_distance_across_A": "The shortest distance between an atom of the substrate and one of the film.", "interface_dipole_eV": "How far joining raises the film's levels against the substrate's, from where a common vacuum level puts them."}, "search": ["the learned potential PET-MAD, with D3's dispersion, relaxed 32 placings, and has a work of separation of 0.29 J/m² for this one", "Rb₂SnCl₆ ends, before relaxing and in one cell of its face, in RbCl, SnCl₄ at 2.5 Å (the cut goes through a plane of Rb₂Cl₂, and leaves it partly filled, with RbCl)", "LuNbO₄ ends, before relaxing and in one cell of its face, in O₂, LuNb at 1.0 Å, O₂ at 1.9 Å, O₂ at 2.6 Å"], "other_endings": [], "bonding": "shortest distance across 2.90 Å (O–Rb, the film's atom first); contacts within 1.17 times their covalent radii and 0.7 Å of both atoms' shortest: O–Rb 4.0 per nm² at 2.90–3.11 Å, Lu–Cl 2.0 per nm² at 2.94 Å", "structure": {"cell_A": [[7.087, 0.0, 0.0], [0.0, 7.087, 0.0], [0.0, 0.0, 56.0]], "symbols": "Rb Cl Sn Cl Cl Cl Cl Cl Rb Rb Cl Sn Cl Cl Cl Cl Cl Rb Rb Cl Sn Cl Cl Cl Cl Cl Rb Rb Cl Sn Cl Cl Cl Cl Cl Rb O O Lu Nb O O O O Nb Lu O O O O Lu Nb O O O O Nb Lu O O O O Lu Nb O O O O Nb Lu O O O O Lu Nb O O O O Nb Lu O O O O Lu Nb O O O O Nb Lu O O O O Lu Nb O O O O Nb Lu O O O O Lu Nb O O O O Nb Lu O O O O Lu Nb O O O O Nb Lu O O", "substrate_atoms": 36, "positions_from_the_learned_potential_A": [[3.53, 0.0, 6.97], [3.54, 3.54, 6.56], [3.54, 3.54, 9.02], [1.82, 5.27, 9.06], [5.27, 1.81, 9.05], [1.82, 1.81, 9.06], [5.27, 5.27, 9.05], [3.55, 3.54, 11.47], [0.0, 3.54, 11.54], [3.55, 7.08, 11.62], [7.09, 7.09, 11.64], [0.0, 0.0, 14.09], [5.36, 1.73, 14.09], [1.73, 5.36, 14.09], [5.36, 5.36, 14.09], [1.73, 1.73, 14.09], [0.0, 0.0, 16.53], [3.54, -0.0, 16.59], [-0.0, 3.54, 16.59], [3.54, 3.54, 16.65], [3.54, 3.54, 19.1], [1.82, 5.27, 19.1], [5.27, 1.82, 19.1], [1.82, 1.82, 19.1], [5.27, 5.27, 19.1], [3.56, 3.55, 21.55], [7.08, 3.54, 21.59], [3.53, 7.08, 21.65], [7.01, 7.08, 21.68], [0.0, 7.09, 24.12], [5.38, 1.72, 24.19], [1.73, 5.37, 24.07], [5.37, 5.37, 24.2], [1.73, 1.71, 24.05], [0.16, 0.02, 26.66], [0.11, 3.52, 26.25], [0.79, 7.03, 49.44], [0.98, 3.93, 49.44], [0.88, 1.94, 48.46], [0.88, 5.48, 48.46], [6.07, 2.13, 47.53], [6.33, 5.29, 47.53], [1.07, 3.53, 46.74], [0.69, 0.34, 46.74], [2.65, 3.71, 45.77], [6.2, 3.71, 45.77], [6.43, 5.68, 44.78], [5.96, 1.73, 44.78], [0.67, 3.48, 44.04], [4.63, 3.93, 44.04], [0.88, 5.48, 43.06], [0.89, 1.94, 43.01], [2.48, 2.1, 42.03], [6.38, 1.78, 42.03], [4.61, 3.55, 41.36], [0.7, 3.87, 41.37], [6.2, 3.71, 40.38], [2.66, 3.71, 40.34], [6.4, 2.16, 39.36], [2.44, 1.71, 39.36], [0.67, 7.03, 38.66], [1.09, 3.93, 38.66], [0.88, 1.94, 37.68], [0.89, 5.48, 37.63], [6.02, 2.1, 36.65], [6.38, 5.32, 36.65], [1.07, 3.55, 35.98], [0.7, 0.32, 35.99], [2.66, 3.71, 35.0], [6.2, 3.71, 34.96], [6.4, 5.71, 33.98], [5.98, 1.71, 33.98], [0.65, 3.52, 33.24], [4.65, 3.9, 33.28], [4.42, 1.92, 32.25], [0.88, 1.95, 32.26], [2.45, 2.06, 31.26], [6.39, 1.85, 31.28], [4.5, 3.55, 30.62], [0.79, 3.94, 30.52], [6.18, 3.64, 29.72], [2.68, 3.85, 29.58], [6.25, 2.19, 28.62], [2.52, 1.9, 28.56], [4.33, 3.49, 49.44], [4.52, 0.39, 49.44], [4.43, 5.48, 48.46], [4.43, 1.94, 48.46], [2.52, 5.67, 47.53], [2.79, 1.74, 47.53], [4.62, 7.07, 46.74], [4.23, 3.88, 46.74], [6.2, 0.16, 45.77], [2.65, 0.17, 45.77], [2.89, 2.14, 44.78], [2.41, 5.28, 44.78], [4.21, 7.03, 44.04], [1.09, 0.39, 44.04], [4.43, 1.94, 43.06], [4.43, 5.48, 43.01], [6.02, 5.64, 42.03], [2.84, 5.32, 42.03], [1.07, 0.01, 41.36], [4.25, 0.32, 41.37], [2.66, 0.17, 40.38], [6.2, 0.17, 40.34], [2.86, 5.71, 39.36], [5.98, 5.25, 39.36], [4.21, 3.48, 38.66], [4.63, 0.39, 38.66], [4.43, 5.48, 37.68], [4.43, 1.94, 37.63], [2.48, 5.64, 36.65], [2.84, 1.78, 36.65], [4.61, 0.01, 35.98], [4.25, 3.87, 35.99], [6.2, 0.17, 35.0], [2.66, 0.17, 34.96], [2.86, 2.16, 33.98], [2.44, 5.25, 33.98], [4.19, 7.05, 33.23], [1.11, 0.38, 33.24], [0.88, 5.51, 32.24], [4.43, 5.46, 32.27], [5.98, 5.67, 31.27], [2.85, 5.4, 31.29], [0.98, 7.09, 30.41], [4.33, 0.46, 30.37], [2.64, 0.32, 29.53], [6.19, 0.09, 29.39], [2.77, 5.82, 28.58], [6.02, 5.09, 28.62]], "relaxed_positions_A": [[3.53, 0.0, 6.97], [3.54, 3.54, 6.56], [3.54, 3.54, 9.02], [1.82, 5.27, 9.06], [5.27, 1.81, 9.05], [1.82, 1.81, 9.06], [5.27, 5.27, 9.05], [3.55, 3.54, 11.47], [0.0, 3.54, 11.54], [3.55, 7.08, 11.62], [7.09, 7.09, 11.64], [0.0, 0.0, 14.09], [5.36, 1.73, 14.09], [1.73, 5.36, 14.09], [5.36, 5.36, 14.09], [1.73, 1.73, 14.09], [0.0, 0.0, 16.53], [3.54, 0.0, 16.59], [0.0, 3.54, 16.59], [3.54, 3.54, 16.65], [3.54, 3.54, 19.1], [1.82, 5.27, 19.1], [5.27, 1.82, 19.1], [1.82, 1.82, 19.1], [5.27, 5.27, 19.1], [3.56, 3.54, 21.55], [7.08, 3.54, 21.59], [3.54, 7.08, 21.65], [7.03, 7.08, 21.7], [0.02, 7.09, 24.15], [5.38, 1.71, 24.2], [1.74, 5.37, 24.09], [5.38, 5.37, 24.22], [1.74, 1.72, 24.07], [0.18, 0.02, 26.69], [0.1, 3.53, 26.22], [0.78, 7.04, 49.38], [0.98, 3.93, 49.38], [0.88, 1.95, 48.4], [0.88, 5.49, 48.4], [6.06, 2.14, 47.47], [6.33, 5.29, 47.47], [1.07, 3.54, 46.68], [0.69, 0.35, 46.68], [2.65, 3.71, 45.71], [6.19, 3.71, 45.71], [6.43, 5.69, 44.72], [5.95, 1.74, 44.72], [0.66, 3.49, 43.98], [4.63, 3.94, 43.98], [0.88, 5.49, 43.0], [0.88, 1.94, 42.95], [2.47, 2.1, 41.97], [6.38, 1.78, 41.98], [4.61, 3.55, 41.3], [0.7, 3.87, 41.31], [6.2, 3.72, 40.33], [2.65, 3.71, 40.28], [6.4, 2.17, 39.3], [2.44, 1.72, 39.3], [0.66, 7.03, 38.6], [1.09, 3.94, 38.6], [0.88, 1.94, 37.62], [0.88, 5.49, 37.57], [6.02, 2.1, 36.59], [6.38, 5.33, 36.59], [1.06, 3.55, 35.92], [0.7, 0.33, 35.93], [2.65, 3.72, 34.95], [6.2, 3.71, 34.9], [6.4, 5.71, 33.92], [5.98, 1.72, 33.92], [0.64, 3.54, 33.2], [4.65, 3.9, 33.24], [4.41, 1.93, 32.21], [0.88, 1.96, 32.23], [2.45, 2.08, 31.24], [6.38, 1.83, 31.25], [4.5, 3.54, 30.59], [0.79, 3.95, 30.5], [6.17, 3.65, 29.69], [2.67, 3.84, 29.59], [6.24, 2.18, 28.61], [2.52, 1.88, 28.56], [4.33, 3.49, 49.38], [4.52, 0.39, 49.38], [4.42, 5.49, 48.4], [4.42, 1.94, 48.4], [2.52, 5.68, 47.47], [2.78, 1.75, 47.47], [4.61, 7.08, 46.68], [4.23, 3.89, 46.68], [6.19, 0.17, 45.71], [2.65, 0.17, 45.71], [2.88, 2.14, 44.72], [2.41, 5.28, 44.72], [4.21, 7.03, 43.98], [1.09, 0.4, 43.98], [4.42, 1.94, 43.0], [4.43, 5.49, 42.95], [6.02, 5.64, 41.97], [2.83, 5.33, 41.98], [1.06, 0.01, 41.3], [4.24, 0.33, 41.31], [2.65, 0.17, 40.33], [6.2, 0.17, 40.28], [2.86, 5.71, 39.3], [5.98, 5.26, 39.3], [4.21, 3.49, 38.6], [4.63, 0.4, 38.6], [4.42, 5.49, 37.62], [4.43, 1.94, 37.57], [2.47, 5.64, 36.59], [2.83, 1.78, 36.59], [4.61, 0.01, 35.92], [4.24, 3.87, 35.93], [6.2, 0.17, 34.95], [2.65, 0.17, 34.9], [2.86, 2.17, 33.92], [2.44, 5.26, 33.92], [4.18, 7.06, 33.19], [1.11, 0.37, 33.2], [0.87, 5.51, 32.2], [4.42, 5.47, 32.25], [5.99, 5.68, 31.24], [2.84, 5.38, 31.26], [0.97, 7.08, 30.41], [4.32, 0.45, 30.37], [2.63, 0.3, 29.51], [6.19, 0.1, 29.42], [2.77, 5.8, 28.58], [6.0, 5.11, 28.61]], "largest_force_eV_per_A": 0.016}, "notes_on_the_results": {"warnings": ["Rb₂SnCl₆'s bare levels, and so the dipole, are those of its partly filled plane, and may be far from a real surface's. So may the line-up, where the crystals hardly bond."]}, "run_times": ["structure search with the learned potential PET-MAD and D3 (132 atoms): 227 s on 16 vCPUs (Intel Xeon).", "r²SCAN+rVV10 potentials and edges of a bulk crystal in our DFT code (9 atoms): 10 s on 16 vCPUs (AMD EPYC).", "HSE06 band edges of a bulk crystal in our DFT code (9 atoms): 7 s on 16 vCPUs (AMD EPYC).", "r²SCAN+rVV10 potentials and edges of a bulk crystal in our DFT code (12 atoms): 8 s on 16 vCPUs (AMD EPYC).", "HSE06 band edges of a bulk crystal in our DFT code (12 atoms): 42 s on 16 vCPUs (AMD EPYC).", "r²SCAN+rVV10 relaxation of a slab in our DFT code, 2 runs (96 to 132 atoms): 215 to 769 s each on 16 vCPUs (Intel Xeon).", "r²SCAN+rVV10 single point of a slab in our DFT code, 2 runs (96 to 132 atoms): 214 to 1,185 s each on 16 vCPUs (Intel Xeon).", "r²SCAN+rVV10 relaxation of a slab in our DFT code (36 atoms): 22 s on 16 vCPUs (AMD EPYC).", "r²SCAN+rVV10 single point of a slab in our DFT code (36 atoms): 20 s on 16 vCPUs (AMD EPYC)."]}